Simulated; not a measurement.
{"series": "Adsorption of Cr(CO)6 on α-Al₂O₃(0001)", "what_changes": "how the surface is ended", "about": "These values are gathered from the members' own records, and the series may have further members that aren't given here. A pair of members is compared in the methods that have both. The methods disagree on it if two put it in opposite orders, each by more than any stated margin, and it's otherwise too close to tell if one is within that margin. Signs are counted likewise. A percentage is null where the mean size is within the margin. Agreement between methods doesn't show that they're right.", "quantities": [{"quantity": "adsorption energy, in eV", "methods_and_checks": ["Plane-wave PAW DFT, with one adsorbate in a periodic slab's cell. A learned potential proposed the poses, r²SCAN+rVV10 relaxed the best, and the other functionals took its lowest structure, which they relaxed again on metals and left as it was elsewhere, so another form may be lower in them. Each value is for the lowest structure found in which the adsorbate stays whole, counted from the clean slab and the free adsorbate, and is negative for binding. A member that reacted in every start, or in effect in its lowest structure, is missing. Reactions weren't searched for and no barrier was calculated, so a member with no remark on a lower product may be only metastable too. Members can also differ in their cell, as each one's coverage shows, and unlike surfaces in their slab's thickness and in how fully they're ended."], "members": [{"member": "bare α-Al₂O₃(0001)", "note": "0.7 per nm²; O bonded to the surface's Al at 2.12 Å; its class is unchecked against measurements", "r²SCAN+rVV10": -1.3, "rev-vdW-DF2": -0.99, "RPBE-D3": -0.8, "HSE06-D3": -1.34, "ωB97M-V": -1.28}, {"member": "fluorinated α-Al₂O₃(0001), with 15.3 bridging F per nm²", "note": "0.7 per nm²; no bond to the surface; its class is unchecked against measurements", "r²SCAN+rVV10": -0.38, "rev-vdW-DF2": -0.29, "RPBE-D3": -0.37, "HSE06-D3": -0.46, "ωB97M-V": -0.39}, {"member": "hydroxylated α-Al₂O₃(0001), with 15.3 bridging OH per nm²", "note": "0.7 per nm²; hydrogen-bonded; its class is unchecked against measurements", "r²SCAN+rVV10": -0.45, "rev-vdW-DF2": -0.37, "RPBE-D3": -0.49, "HSE06-D3": -0.54, "ωB97M-V": -0.47}], "agreement": {"margin": 0.05, "all methods": {"on_each_member's_sign": {"agree": 3, "disagree": 0}, "on_each_pair's_order": {"agree": 3, "disagree": 0}}, "rev-vdW-DF2 against r²SCAN+rVV10": {"on_each_member's_sign": {"agree": 3, "disagree": 0}, "on_each_pair's_order": {"agree": 3, "disagree": 0}, "mean_difference": 0.16, "mean_absolute_difference_as_percent_of_the_mean_size": 22.5, "mean_absolute_difference_in_changes_between_members_as_percent_of_their_mean_size": 25.0}, "RPBE-D3 against r²SCAN+rVV10": {"on_each_member's_sign": {"agree": 3, "disagree": 0}, "on_each_pair's_order": {"agree": 3, "disagree": 0}, "mean_difference": 0.157, "mean_absolute_difference_as_percent_of_the_mean_size": 25.8, "mean_absolute_difference_in_changes_between_members_as_percent_of_their_mean_size": 58.7}, "HSE06-D3 against r²SCAN+rVV10": {"on_each_member's_sign": {"agree": 3, "disagree": 0}, "on_each_pair's_order": {"agree": 3, "disagree": 0}, "mean_difference": -0.07, "mean_absolute_difference_as_percent_of_the_mean_size": 9.9, "mean_absolute_difference_in_changes_between_members_as_percent_of_their_mean_size": 5.4}, "ωB97M-V against r²SCAN+rVV10": {"on_each_member's_sign": {"agree": 3, "disagree": 0}, "on_each_pair's_order": {"agree": 3, "disagree": 0}, "mean_difference": -0.00333, "mean_absolute_difference_as_percent_of_the_mean_size": 2.3, "mean_absolute_difference_in_changes_between_members_as_percent_of_their_mean_size": 4.3}}}]}